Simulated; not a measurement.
{"material": "Pm-3m AuZn(100) on R3m Sb₂TeSe₂(0001)", "family": "metals on semiconductors and insulators", "design": {"substrate": "Sb2TeSe2", "film": "AuZn", "fit": 1}, "method": "One abrupt interface between two stoichiometric slabs in vacuum, at 0 K, with the film strained to the substrate. Indices are on the axes of each space group's standard setting. Each crystal was relaxed beforehand in r²SCAN+rVV10 in VASP. The learned potential PET-MAD ranked its faces and endings, and with D3 chose the arrangement, and but for magnetic metals and some other magnets set the film's thinning and inner displacements and each slab's far face, which DFT holds as they are. r²SCAN+rVV10 in our DFT code (PAW, 480 eV, dipole correction) relaxed up to 6 Å on each side of the interface, and the same atoms of each slab alone, for up to three pairs of endings. The values are those of the pair with the highest work of separation less the cost of its two cuts, which is the potential's less what the bare slabs gain in DFT. Band edges are those of the unstrained bulk crystals in HSE06, plus any spin–orbit shift, lined up by the atoms' potentials in each slab's middle, and followed to the interface along any field there. The spin–orbit shifts of Sb₂TeSe₂ are HSE06's own, on that build. They're how far the whole zone's edges move, against the mean potential, when the coupling is turned on.", "check_against_measurements": {"summary": "The barriers were compared with published measurements on 249 pairs, whatever face was measured and with a pair's two barriers related by its measured gap, and were 0.45 eV off for electrons and 0.53 for holes (root mean square), with the largest misses on wide gaps. Their differences between two substrates under one metal beat predicting none, though for electrons only narrowly without the gaps of over 5 eV, but those between two metals on one substrate didn't: they were 0.44 eV off against 0.38, though 70% of those measured at 0.2 eV or more had the right sign. The works were compared with those of 62 pairs, mostly from liquid drops on ceramics or glass and then raised by 28% (the median by which the solid metals' calculated surface energies exceed their liquids' measured surface tensions), and were 0.76 J/m² too high on average, most of all on nitrides, SiC and diamond, and their differences were worse than predicting none (1.04 against 0.54 J/m²). The dipole is unchecked. Where two metals' barriers were calculated to differ by 0.65 eV or more, the measured difference was typically a third of that, so a ranking of metals is the calculation's, and may not hold in real contacts. The 25 electron barriers that were calculated at 0.6 eV or less, with 1.5 eV or more for holes, were 0.5 eV too low on average. About a fifth of the library was added after this comparison: most of its magnets, ordered alloys and semimetals, every crystal of over 24 atoms, and those with Pr, Nd or a noble gas. Eleven electron barriers with those metals, seven of them Cr's, were then 0.77 eV off, or 0.43 without Cr on BN, which was 2.2 eV too low. Three more were stopped unfinished.", "properties": {"electron barrier": {"bar": "missed, with an error in a change of substrate of 0.63 eV, against a bar of 0.40 and 1.31 for predicting no change", "least_change_taken_as_resolved": "0.65 eV"}, "hole barrier": {"bar": "missed, with an error in a change of substrate of 0.80 eV, against a bar of 0.40 and 1.71 for predicting no change", "least_change_taken_as_resolved": "0.8 eV"}}, "failed": {"a barrier's change between two metals on one substrate": "an error of 0.44 eV, against a bar of 0.40 and 0.38 for predicting no change", "work of separation": "an error in a change of 1.04 J/m², against a bar of 0.45 and 0.54 for predicting no change"}}, "known_limit": "Against measurements of liquid metals on crystals with a gap, this method's works of separation did worse than predicting no change. They are those of ideal, clean faces, and can be many times the measured ones, above all on diamond, SiC and nitrides. Our DFT code often warns that a k-mesh, which is shifted off Γ, lacks the crystal's symmetry. For 107 bulk crystals with that warning, the HSE06 gaps were within 0.1 eV of VASP's. Its effect on the slabs is untested.", "warnings": ["Nothing tests how far the two crystals would react in time, or whether this interface could be grown. Other faces, endings or oxygen contents can give very different values."], "caution": "Some of these results are doubtful; see the notes after them.", "substrate": {"formula": "Sb2TeSe2", "space_group": "R3m", "lattice_lengths_A": [4.113, 4.113, 29.757], "face": "(0001)", "cells_in_the_ending": 1, "outer_planes_before_relaxing": "Te, Sb at 1.8 Å", "on_the_relaxed_bare_face": "each element's outermost atom lies at a depth of 0.0 Å for Te, 1.8 Å for Sb and 3.6 Å for Se", "hse06_gap_eV": 0.33, "r2scan_rvv10_gap_without_spin_orbit_coupling_eV": 0.57, "spin_orbit_coupling_included": true, "bare_ionisation_energy_eV": null, "bare_electron_affinity_eV": null}, "film": {"formula": "AuZn", "space_group": "Pm-3m", "lattice_lengths_A": [3.14, 3.14, 3.14], "face": "(100)", "cells_in_the_ending": 1, "outer_planes_before_relaxing": "Zn, Au at 1.6 Å", "on_the_relaxed_bare_face": "each element's outermost atom lies at a depth of 0.0 Å for Zn and 0.8 Å for Au", "note": "The lattice lengths are the unstrained crystal's, and the bare levels the strained film's.", "bare_work_function_eV": 4.38}, "fit": "12 cells of AuZn(100) on 8 of Sb₂TeSe₂(0001), with [012] along [10-10], in 117.2 Å² and 216 atoms; the film is strained by +4.3% and −5.0% in the plane and +1.1% along its normal", "values": {"electron_barrier_eV": null, "hole_barrier_eV": null, "work_of_separation_J_per_m2": 0.66, "shortest_distance_across_A": 2.67, "interface_dipole_eV": null}, "standard_errors": {"work_of_separation_J_per_m2": 0.04, "electron_barrier_eV": null, "hole_barrier_eV": null, "interface_dipole_eV": null, "shortest_distance_across_A": 0.05}, "definitions": {"electron_barrier_eV": "The substrate's conduction edge less the Fermi level.", "hole_barrier_eV": "The Fermi level less the substrate's valence edge.", "work_of_separation_J_per_m2": "The energy to part the interface into two relaxed slabs, with the film still strained.", "shortest_distance_across_A": "The shortest distance between an atom of the substrate and one of the film.", "interface_dipole_eV": "How far joining raises the film's levels against the substrate's, from where a common vacuum level puts them.", "standard_errors": "Rough allowances for tied endings, a field in a slab, charge in r²SCAN's bands or a semimetal's gap on the k-mesh. They aren't statistical, and leave out the method's own error."}, "search": ["the learned potential PET-MAD, with D3's dispersion, relaxed 32 placings of 2 pairs of endings, and has a work of separation of 0.77 J/m² for this one", "Sb₂TeSe₂ ends, before relaxing and in one cell of its face, in Te, Sb at 1.8 Å", "AuZn ends, before relaxing and in one cell of its face, in Zn, Au at 1.6 Å"], "other_endings": null, "bonding": "shortest distance across 2.67 Å (Zn–Te, the film's atom first); contacts within 1.17 times their covalent radii and 0.7 Å of both atoms' shortest: Zn–Te 10.2 per nm² at 2.67–3.02 Å", "structure": {"cell_A": [[0.0, 7.125, 0.0], [-16.454, 0.0, 0.0], [0.0, 0.0, 53.76]], "symbols": "Se Sb Se Sb Te Se Sb Se Sb Te Se Sb Se Sb Te Se Sb Se Sb Te Se Sb Se Sb Te Se Sb Se Sb Te Se Sb Se Sb Te Se Sb Se Sb Te Se Sb Se Sb Te Se Sb Se Sb Te Se Sb Se Sb Te Se Sb Se Sb Te Se Sb Se Sb Te Se Sb Se Sb Te Se Sb Se Sb Te Se Sb Se Sb Te Se Sb Se Sb Te Se Sb Se Sb Te Se Sb Se Sb Te Se Sb Se Sb Te Se Sb Se Sb Te Se Sb Se Sb Te Se Sb Se Sb Te Se Sb Se Sb Te Au Zn Au Zn Au Zn Au Zn Au Zn Au Zn Au Zn Au Zn Au Zn Au Zn Au Zn Au Zn Au Zn Au Zn Au Zn Au Zn Au Zn Au Zn Au Zn Au Zn Au Zn Au Zn Au Zn Au Zn Au Zn Au Zn Au Zn Au Zn Au Zn Au Zn Au Zn Au Zn Au Zn Au Zn Au Zn Au Zn Au Zn Au Zn Au Zn Au Zn Au Zn Au Zn Au Zn Au Zn Au Zn Au Zn Au Zn Au Zn", "substrate_atoms": 120, "positions_from_the_learned_potential_A": [[-12.34, 2.37, 6.83], [-10.28, 3.56, 8.32], [-10.28, 1.19, 10.15], [-12.34, 2.37, 12.0], [-12.34, 0.0, 13.77], [-10.28, 1.19, 16.76], [-12.34, 2.37, 18.27], [-12.34, 0.0, 20.07], [-10.28, 1.19, 21.92], [-12.34, 2.37, 23.69], [-12.34, 0.0, 26.68], [-10.28, 1.19, 28.19], [-12.31, 2.36, 30.01], [-8.24, 7.08, 31.91], [-10.3, 1.21, 33.77], [-14.39, 5.94, 6.83], [-12.34, 7.12, 8.32], [-12.33, 4.75, 10.15], [-14.4, 5.94, 12.0], [-14.4, 3.56, 13.77], [-12.34, 4.75, 16.76], [-14.4, 5.94, 18.27], [-14.4, 3.56, 20.07], [-12.34, 4.75, 21.92], [-14.4, 5.94, 23.69], [-14.4, 3.56, 26.68], [-12.34, 4.75, 28.19], [-14.39, 5.96, 30.03], [-10.27, 3.52, 31.91], [-12.37, 4.77, 33.74], [-8.22, 2.37, 6.83], [-6.17, 3.56, 8.32], [-6.16, 1.19, 10.15], [-8.23, 2.37, 12.0], [-8.23, 0.0, 13.77], [-6.17, 1.19, 16.76], [-8.23, 2.37, 18.27], [-8.23, 0.0, 20.07], [-6.17, 1.19, 21.92], [-8.23, 2.37, 23.69], [-8.23, 0.0, 26.68], [-6.17, 1.19, 28.19], [-8.26, 2.36, 30.03], [-4.13, 7.07, 31.81], [-6.19, 1.11, 33.75], [-10.28, 5.94, 6.83], [-8.22, 7.12, 8.32], [-8.22, 4.75, 10.15], [-10.28, 5.94, 12.0], [-10.28, 3.56, 13.77], [-8.23, 4.75, 16.76], [-10.28, 5.94, 18.27], [-10.28, 3.56, 20.07], [-8.23, 4.75, 21.92], [-10.28, 5.94, 23.69], [-10.28, 3.56, 26.68], [-8.23, 4.75, 28.19], [-10.29, 5.94, 29.96], [-6.13, 3.51, 31.89], [-8.2, 4.75, 33.76], [-4.11, 2.37, 6.83], [-2.05, 3.56, 8.32], [-2.05, 1.19, 10.15], [-4.11, 2.37, 12.0], [-4.11, 0.0, 13.77], [-2.06, 1.19, 16.76], [-4.11, 2.37, 18.27], [-4.11, 0.0, 20.07], [-2.06, 1.19, 21.92], [-4.11, 2.37, 23.69], [-4.11, 0.0, 26.68], [-2.06, 1.19, 28.19], [-4.13, 2.36, 30.0], [-0.05, 0.08, 31.84], [-2.07, 1.17, 33.73], [-6.17, 5.94, 6.83], [-4.11, 7.12, 8.32], [-4.11, 4.75, 10.15], [-6.17, 5.94, 12.0], [-6.17, 3.56, 13.77], [-4.11, 4.75, 16.76], [-6.17, 5.94, 18.27], [-6.17, 3.56, 20.07], [-4.11, 4.75, 21.92], [-6.17, 5.94, 23.69], [-6.17, 3.56, 26.68], [-4.11, 4.75, 28.19], [-6.18, 5.92, 30.07], [-2.13, 3.52, 31.89], [-4.1, 4.72, 33.78], [-16.45, 2.37, 6.83], [-14.39, 3.56, 8.32], [-14.39, 1.19, 10.15], [-16.45, 2.37, 12.0], [-16.45, 0.0, 13.77], [-14.4, 1.19, 16.76], [-0.0, 2.37, 18.27], [-16.45, 0.0, 20.07], [-14.4, 1.19, 21.92], [-16.45, 2.37, 23.69], [-16.45, 0.0, 26.68], [-14.4, 1.19, 28.19], [-0.01, 2.4, 29.98], [-12.32, 7.12, 31.81], [-14.42, 1.19, 33.56], [-2.05, 5.94, 6.83], [-16.45, 7.12, 8.32], [-16.45, 4.75, 10.15], [-2.06, 5.94, 12.0], [-2.06, 3.56, 13.77], [-16.45, 4.75, 16.76], [-2.06, 5.94, 18.27], [-2.06, 3.56, 20.07], [-16.45, 4.75, 21.92], [-2.06, 5.94, 23.69], [-2.06, 3.56, 26.68], [-0.0, 4.75, 28.19], [-2.09, 5.93, 29.95], [-14.37, 3.63, 31.82], [-16.45, 4.78, 33.53], [-4.55, 5.22, 46.93], [-5.23, 0.18, 45.51], [-4.54, 5.23, 43.84], [-5.23, 0.19, 42.28], [-4.56, 5.23, 40.71], [-5.28, 0.23, 39.18], [-4.6, 5.23, 37.71], [-5.16, 0.16, 36.12], [-7.29, 6.41, 46.93], [-7.98, 1.37, 45.51], [-7.28, 6.42, 43.84], [-7.97, 1.37, 42.28], [-7.27, 6.43, 40.74], [-7.92, 1.39, 39.19], [-7.29, 6.49, 37.46], [-8.01, 1.41, 35.99], [-5.92, 2.26, 46.93], [-6.6, 4.34, 45.51], [-5.91, 2.26, 43.84], [-6.6, 4.34, 42.28], [-5.89, 2.32, 40.72], [-6.7, 4.36, 39.16], [-5.93, 2.29, 37.56], [-6.58, 4.37, 36.11], [-10.03, 0.47, 46.93], [-10.72, 2.56, 45.51], [-10.03, 0.48, 43.84], [-10.72, 2.56, 42.28], [-10.02, 0.46, 40.72], [-10.79, 2.51, 39.19], [-9.97, 0.5, 37.7], [-10.8, 2.53, 36.18], [-8.66, 3.44, 46.93], [-9.35, 5.52, 45.51], [-8.66, 3.45, 43.84], [-9.35, 5.53, 42.28], [-8.69, 3.41, 40.73], [-9.24, 5.5, 39.19], [-8.68, 3.41, 37.5], [-9.39, 5.57, 36.11], [-14.15, 5.82, 46.93], [-14.83, 0.78, 45.51], [-14.14, 5.83, 43.84], [-14.83, 0.78, 42.28], [-14.16, 5.8, 40.71], [-14.85, 0.73, 39.11], [-13.99, 5.85, 37.46], [-15.07, 0.72, 36.14], [-12.78, 1.66, 46.93], [-13.46, 3.74, 45.51], [-12.77, 1.67, 43.84], [-13.46, 3.75, 42.28], [-12.81, 1.67, 40.74], [-13.43, 3.7, 39.13], [-12.83, 1.45, 37.37], [-13.32, 3.68, 36.16], [-11.4, 4.63, 46.93], [-12.09, 6.71, 45.51], [-11.4, 4.64, 43.84], [-12.09, 6.72, 42.28], [-11.4, 4.65, 40.72], [-12.1, 6.75, 39.21], [-11.32, 4.64, 37.72], [-11.82, 6.58, 35.99], [-0.44, 7.01, 46.93], [-1.12, 1.96, 45.51], [-0.43, 7.01, 43.84], [-1.12, 1.97, 42.28], [-0.43, 7.04, 40.69], [-1.12, 2.02, 39.1], [-0.6, 6.93, 37.54], [-1.06, 1.99, 36.15], [-15.52, 2.85, 46.93], [-16.2, 4.93, 45.51], [-15.51, 2.86, 43.84], [-16.2, 4.94, 42.28], [-15.53, 2.84, 40.67], [-16.18, 4.96, 39.13], [-15.45, 2.89, 37.56], [-16.05, 4.98, 36.14], [-3.18, 1.07, 46.93], [-3.86, 3.15, 45.51], [-3.17, 1.08, 43.84], [-3.86, 3.15, 42.28], [-3.18, 1.06, 40.71], [-3.8, 3.17, 39.18], [-3.2, 1.13, 37.6], [-3.91, 3.19, 36.11], [-1.81, 4.04, 46.93], [-2.49, 6.12, 45.51], [-1.8, 4.04, 43.84], [-2.49, 6.12, 42.28], [-1.78, 4.04, 40.73], [-2.51, 6.1, 39.19], [-1.8, 4.14, 37.39], [-2.69, 6.19, 35.98]], "relaxed_positions_A": [[-12.34, 2.37, 6.83], [-10.28, 3.56, 8.32], [-10.28, 1.19, 10.15], [-12.34, 2.37, 12.0], [-12.34, 0.0, 13.77], [-10.28, 1.19, 16.76], [-12.34, 2.37, 18.27], [-12.34, 0.0, 20.07], [-10.28, 1.19, 21.92], [-12.34, 2.37, 23.69], [-12.34, 0.0, 26.68], [-10.28, 1.19, 28.19], [-12.32, 2.36, 30.03], [-8.23, 7.1, 31.91], [-10.29, 1.2, 33.79], [-14.39, 5.94, 6.83], [-12.34, 7.12, 8.32], [-12.33, 4.75, 10.15], [-14.4, 5.94, 12.0], [-14.4, 3.56, 13.77], [-12.34, 4.75, 16.76], [-14.4, 5.94, 18.27], [-14.4, 3.56, 20.07], [-12.34, 4.75, 21.92], [-14.4, 5.94, 23.69], [-14.4, 3.56, 26.68], [-12.34, 4.75, 28.19], [-14.37, 5.95, 30.05], [-10.29, 3.54, 31.93], [-12.36, 4.78, 33.77], [-8.22, 2.37, 6.83], [-6.17, 3.56, 8.32], [-6.16, 1.19, 10.15], [-8.23, 2.37, 12.0], [-8.23, 0.0, 13.77], [-6.17, 1.19, 16.76], [-8.23, 2.37, 18.27], [-8.23, 0.0, 20.07], [-6.17, 1.19, 21.92], [-8.23, 2.37, 23.69], [-8.23, 0.0, 26.68], [-6.17, 1.19, 28.19], [-8.23, 2.39, 30.06], [-4.13, 7.07, 31.79], [-6.19, 1.12, 33.74], [-10.28, 5.94, 6.83], [-8.22, 7.12, 8.32], [-8.22, 4.75, 10.15], [-10.28, 5.94, 12.0], [-10.28, 3.56, 13.77], [-8.23, 4.75, 16.76], [-10.28, 5.94, 18.27], [-10.28, 3.56, 20.07], [-8.23, 4.75, 21.92], [-10.28, 5.94, 23.69], [-10.28, 3.56, 26.68], [-8.23, 4.75, 28.19], [-10.29, 5.94, 29.98], [-6.12, 3.51, 31.87], [-8.21, 4.76, 33.78], [-4.11, 2.37, 6.83], [-2.05, 3.56, 8.32], [-2.05, 1.19, 10.15], [-4.11, 2.37, 12.0], [-4.11, 0.0, 13.77], [-2.06, 1.19, 16.76], [-4.11, 2.37, 18.27], [-4.11, 0.0, 20.07], [-2.06, 1.19, 21.92], [-4.11, 2.37, 23.69], [-4.11, 0.0, 26.68], [-2.06, 1.19, 28.19], [-4.14, 2.35, 30.07], [-0.02, 0.11, 31.86], [-2.03, 1.19, 33.75], [-6.17, 5.94, 6.83], [-4.11, 7.12, 8.32], [-4.11, 4.75, 10.15], [-6.17, 5.94, 12.0], [-6.17, 3.56, 13.77], [-4.11, 4.75, 16.76], [-6.17, 5.94, 18.27], [-6.17, 3.56, 20.07], [-4.11, 4.75, 21.92], [-6.17, 5.94, 23.69], [-6.17, 3.56, 26.68], [-4.11, 4.75, 28.19], [-6.16, 5.93, 30.13], [-2.11, 3.55, 31.91], [-4.07, 4.7, 33.82], [-16.45, 2.37, 6.83], [-14.39, 3.56, 8.32], [-14.39, 1.19, 10.15], [-16.45, 2.37, 12.0], [-16.45, 0.0, 13.77], [-14.4, 1.19, 16.76], [0.0, 2.37, 18.27], [-16.45, 0.0, 20.07], [-14.4, 1.19, 21.92], [-16.45, 2.37, 23.69], [-16.45, 0.0, 26.68], [-14.4, 1.19, 28.19], [0.01, 2.39, 30.0], [-12.3, 7.13, 31.79], [-14.39, 1.2, 33.59], [-2.05, 5.94, 6.83], [-16.45, 7.12, 8.32], [-16.45, 4.75, 10.15], [-2.06, 5.94, 12.0], [-2.06, 3.56, 13.77], [-16.45, 4.75, 16.76], [-2.06, 5.94, 18.27], [-2.06, 3.56, 20.07], [-16.45, 4.75, 21.92], [-2.06, 5.94, 23.69], [-2.06, 3.56, 26.68], [0.0, 4.75, 28.19], [-2.09, 5.93, 29.98], [-14.36, 3.65, 31.8], [-16.45, 4.79, 33.57], [-4.55, 5.22, 47.04], [-5.23, 0.18, 45.61], [-4.54, 5.23, 43.94], [-5.23, 0.18, 42.38], [-4.56, 5.23, 40.82], [-5.26, 0.24, 39.23], [-4.61, 5.23, 37.76], [-5.17, 0.15, 36.17], [-7.29, 6.41, 47.04], [-7.97, 1.36, 45.61], [-7.28, 6.41, 43.94], [-7.97, 1.37, 42.38], [-7.27, 6.43, 40.8], [-7.93, 1.4, 39.24], [-7.31, 6.48, 37.53], [-8.04, 1.4, 36.07], [-5.92, 2.25, 47.04], [-6.6, 4.33, 45.61], [-5.91, 2.26, 43.94], [-6.6, 4.34, 42.38], [-5.89, 2.29, 40.82], [-6.68, 4.34, 39.23], [-5.95, 2.28, 37.58], [-6.57, 4.38, 36.16], [-10.03, 0.47, 47.04], [-10.71, 2.55, 45.61], [-10.02, 0.48, 43.94], [-10.71, 2.55, 42.38], [-10.02, 0.46, 40.83], [-10.77, 2.51, 39.26], [-10.0, 0.5, 37.75], [-10.77, 2.55, 36.21], [-8.66, 3.44, 47.04], [-9.34, 5.52, 45.61], [-8.65, 3.45, 43.94], [-9.34, 5.52, 42.38], [-8.69, 3.42, 40.81], [-9.26, 5.51, 39.25], [-8.67, 3.44, 37.56], [-9.4, 5.59, 36.14], [-14.14, 5.81, 47.04], [-14.83, 0.77, 45.61], [-14.14, 5.82, 43.94], [-14.83, 0.77, 42.38], [-14.16, 5.8, 40.76], [-14.85, 0.74, 39.15], [-13.98, 5.83, 37.51], [-15.05, 0.67, 36.17], [-12.77, 1.66, 47.04], [-13.46, 3.74, 45.61], [-12.77, 1.66, 43.94], [-13.46, 3.74, 42.38], [-12.81, 1.66, 40.8], [-13.44, 3.7, 39.18], [-12.82, 1.45, 37.41], [-13.32, 3.68, 36.18], [-11.4, 4.63, 47.04], [-12.09, 6.71, 45.61], [-11.4, 4.63, 43.94], [-12.09, 6.71, 42.38], [-11.4, 4.64, 40.82], [-12.1, 6.73, 39.26], [-11.31, 4.62, 37.74], [-11.84, 6.58, 36.04], [-0.43, 7.0, 47.04], [-1.12, 1.96, 45.61], [-0.43, 7.01, 43.94], [-1.12, 1.96, 42.38], [-0.43, 7.01, 40.77], [-1.09, 1.99, 39.15], [-0.6, 6.93, 37.59], [-1.04, 1.98, 36.18], [-15.52, 2.84, 47.04], [-16.2, 4.93, 45.61], [-15.51, 2.85, 43.94], [-16.2, 4.93, 42.38], [-15.52, 2.84, 40.77], [-16.17, 4.93, 39.16], [-15.43, 2.87, 37.56], [-16.07, 4.97, 36.2], [-3.17, 1.06, 47.04], [-3.86, 3.14, 45.61], [-3.17, 1.07, 43.94], [-3.86, 3.15, 42.38], [-3.15, 1.07, 40.79], [-3.83, 3.17, 39.24], [-3.2, 1.13, 37.61], [-3.91, 3.18, 36.17], [-1.8, 4.03, 47.04], [-2.49, 6.11, 45.61], [-1.8, 4.04, 43.94], [-2.49, 6.12, 42.38], [-1.78, 4.03, 40.79], [-2.52, 6.09, 39.25], [-1.81, 4.1, 37.47], [-2.67, 6.14, 36.09]], "largest_force_eV_per_A": 0.025}, "notes_on_the_results": {"warnings": ["Alone, the slab of Sb₂TeSe₂ carries a field.", "In the slab of Sb₂TeSe₂, the elements' potentials have shifted from the bulk's by amounts that differ by 0.32 eV, and their mean places its edges.", "Alone, the slab of Sb₂TeSe₂ has states deep in its gap, as a face that isn't fully reconstructed does. Its bare levels, the dipole and the work may therefore be far from a real surface's, and so may the line-up where the crystals hardly bond.", "Spin–orbit coupling may close or invert Sb₂TeSe₂'s gap, so its edges may be out by a few tenths of an eV.", "The Fermi level has reached r²SCAN's own conduction band, whose carriers hold it back, so the barriers are less sure. The edges are read just behind the relaxed atoms.", "Alone, the slab of AuZn has rearranged, moving an atom of Au by 2.3 Å. Its bare levels are that slab's, and the work is measured against it.", "The comparison with measurements had no search of the whole zone, and took every spin–orbit shift from r²SCAN, so it doesn't test how the edges of Sb₂TeSe₂ are found here.", "Another pair of endings ties with the first, in this ranking or in the potential's alone, so its values could have come first."], "why_null": "Values of bare_ionisation_energy_eV, bare_electron_affinity_eV, interface_dipole_eV, electron_barrier_eV, hole_barrier_eV and other_endings that aren't known to be sound are left out."}, "run_times": ["structure search with the learned potential PET-MAD and D3 (216 atoms): 346 s on 16 vCPUs (AMD EPYC).", "r²SCAN+rVV10 potentials and edges of a bulk crystal in our DFT code (5 atoms): 6 s on 16 vCPUs (AMD EPYC).", "HSE06 band edges of a bulk crystal in our DFT code (5 atoms): 21 s on 16 vCPUs (Intel Xeon).", "r²SCAN+rVV10 relaxation of a slab in our DFT code, 5 runs (96 to 216 atoms): 85 to 1,493 s each on 16 vCPUs (AMD EPYC).", "r²SCAN+rVV10 single point of a slab in our DFT code, 2 runs (216 atoms): 600 to 652 s each on 60 vCPUs (Intel Xeon).", "r²SCAN+rVV10 single point of a slab in our DFT code, 3 runs (96 to 120 atoms): 170 to 306 s each on 16 vCPUs (AMD EPYC, Intel Xeon).", "HSE06 band edges of Sb₂TeSe₂, at listed points and over the zone, in our DFT code (5 atoms): 22 s on 16 vCPUs (Intel Xeon).", "HSE06 band edges of Sb₂TeSe₂ over the zone, without and with spin–orbit coupling, each started from r²SCAN, in our DFT code (5 atoms): 251 s on 16 vCPUs (Intel Xeon)."]}